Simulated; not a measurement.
{"series": "Adsorption of compounds of Al on Si(111), with one H on each top Si atom, beyond DFT", "what_changes": "the ligands", "about": "These values are gathered from the members' own records, and the series may have further members that aren't given here. A pair of members is compared in the methods that have both. The methods disagree on it if two put it in opposite orders, each by more than any stated margin, and it's otherwise too close to tell if one is within that margin. Signs are counted likewise. A percentage is null where the mean size is within the margin. Agreement between methods doesn't show that they're right.", "quantities": [{"quantity": "adsorption energy, in eV", "methods_and_checks": ["Plane-wave PAW DFT, with one adsorbate in a periodic slab's cell. A learned potential proposed the poses, r²SCAN+rVV10 relaxed the best, and the other functionals took its lowest structure, which they relaxed again on metals and left as it was elsewhere, so another form may be lower in them. Each value is for the lowest structure found in which the adsorbate stays whole, counted from the clean slab and the free adsorbate, and is negative for binding. A member that reacted in every start, or in effect in its lowest structure, is missing. Reactions weren't searched for and no barrier was calculated, so a member with no remark on a lower product may be only metastable too. Members can also differ in their cell, as each one's coverage shows, and unlike surfaces in their slab's thickness and in how fully they're ended. The methods beyond DFT are single points on r²SCAN+rVV10's structures. The RPA takes the whole slab and PBEsol's orbitals, and rSE adds renormalised single excitations. A CCSD(T)-corrected value is RPA+rSE's on the slab, or failing that r²SCAN+rVV10's, plus CCSD(T)'s difference from it on a capped cluster."], "members": [{"member": "AlCl3", "note": "0.9 per nm²; Al partly bonded to the surface's H at 1.83 Å; counted from the monomer, though its vapour can be largely dimers; in r²SCAN+rVV10 its class is unchecked against measurements; in CCSD(T) its class is unchecked against measurements", "CCSD(T)-corrected": -0.6, "RPA+rSE": -0.62, "RPA": -0.5, "r²SCAN+rVV10": -0.62, "rev-vdW-DF2": -0.62, "RPBE-D3": -0.61, "HSE06-D3": -0.82, "ωB97M-V": -0.64}, {"member": "AlMe2Cl", "note": "0.9 per nm²; Al partly bonded to the surface's H at 2.01 Å; counted from the monomer, though its vapour can be largely dimers; in r²SCAN+rVV10 its class is unchecked against measurements; in CCSD(T) its class is unchecked against measurements", "CCSD(T)-corrected": -0.42, "RPA+rSE": -0.45, "RPA": -0.33, "r²SCAN+rVV10": -0.44, "rev-vdW-DF2": -0.46, "RPBE-D3": -0.45, "HSE06-D3": -0.61, "ωB97M-V": -0.48}, {"member": "AlMe3", "note": "0.9 per nm²; Al partly bonded to the surface's H at 2.08 Å; counted from the monomer, though its vapour can be largely dimers; in r²SCAN+rVV10 its class is unchecked against measurements; in CCSD(T) its class is unchecked against measurements", "CCSD(T)-corrected": -0.38, "RPA+rSE": -0.41, "RPA": -0.3, "r²SCAN+rVV10": -0.4, "rev-vdW-DF2": -0.42, "RPBE-D3": -0.41, "HSE06-D3": -0.55, "ωB97M-V": -0.45}], "agreement": {"margin": 0.05, "all methods": {"on_each_member's_sign": {"agree": 3, "disagree": 0}, "on_each_pair's_order": {"agree": 2, "disagree": 0, "too_close_to_tell": 1}}, "RPA+rSE against CCSD(T)-corrected": {"on_each_member's_sign": {"agree": 3, "disagree": 0}, "on_each_pair's_order": {"agree": 2, "disagree": 0, "too_close_to_tell": 1}, "mean_difference": -0.0267, "mean_absolute_difference_as_percent_of_the_mean_size": 5.7, "mean_absolute_difference_in_changes_between_members_as_percent_of_their_mean_size": 4.5}, "RPA against CCSD(T)-corrected": {"on_each_member's_sign": {"agree": 3, "disagree": 0}, "on_each_pair's_order": {"agree": 2, "disagree": 0, "too_close_to_tell": 1}, "mean_difference": 0.09, "mean_absolute_difference_as_percent_of_the_mean_size": 19.3, "mean_absolute_difference_in_changes_between_members_as_percent_of_their_mean_size": 9.1}, "r²SCAN+rVV10 against CCSD(T)-corrected": {"on_each_member's_sign": {"agree": 3, "disagree": 0}, "on_each_pair's_order": {"agree": 2, "disagree": 0, "too_close_to_tell": 1}, "mean_difference": -0.02, "mean_absolute_difference_as_percent_of_the_mean_size": 4.3, "mean_absolute_difference_in_changes_between_members_as_percent_of_their_mean_size": 0.0}, "rev-vdW-DF2 against CCSD(T)-corrected": {"on_each_member's_sign": {"agree": 3, "disagree": 0}, "on_each_pair's_order": {"agree": 2, "disagree": 0, "too_close_to_tell": 1}, "mean_difference": -0.0333, "mean_absolute_difference_as_percent_of_the_mean_size": 7.1, "mean_absolute_difference_in_changes_between_members_as_percent_of_their_mean_size": 9.1}, "RPBE-D3 against CCSD(T)-corrected": {"on_each_member's_sign": {"agree": 3, "disagree": 0}, "on_each_pair's_order": {"agree": 2, "disagree": 0, "too_close_to_tell": 1}, "mean_difference": -0.0233, "mean_absolute_difference_as_percent_of_the_mean_size": 5.0, "mean_absolute_difference_in_changes_between_members_as_percent_of_their_mean_size": 9.1}, "HSE06-D3 against CCSD(T)-corrected": {"on_each_member's_sign": {"agree": 3, "disagree": 0}, "on_each_pair's_order": {"agree": 2, "disagree": 0, "too_close_to_tell": 1}, "mean_difference": -0.193, "mean_absolute_difference_as_percent_of_the_mean_size": 41.4, "mean_absolute_difference_in_changes_between_members_as_percent_of_their_mean_size": 22.7}, "ωB97M-V against CCSD(T)-corrected": {"on_each_member's_sign": {"agree": 3, "disagree": 0}, "on_each_pair's_order": {"agree": 2, "disagree": 0, "too_close_to_tell": 1}, "mean_difference": -0.0567, "mean_absolute_difference_as_percent_of_the_mean_size": 12.1, "mean_absolute_difference_in_changes_between_members_as_percent_of_their_mean_size": 13.6}}}]}